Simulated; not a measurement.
{"material": "amorphous As₂₂Si₁₂Te₅₂.₈Se₁₃.₂", "family": "chalcogenide glasses", "design": {"Ge": 0, "As": 22, "Sb": 0, "Si": 12, "Ga": 0, "chalcogens": {"Te": 80, "Se": 20}}, "nominal_atomic_percent": {"As": 22, "Si": 12, "Te": 52.8, "Se": 13.2}, "method": "One small cell of this glass, which a learned potential quenched from the melt. r²SCAN-D3 in the DFT code relaxed the atoms without spin, in a cell whose volume the potential had set, and HSE06 was run on the result. A gap lies between a cell's highest filled and lowest empty levels at Γ. The gap without tail states leaves about four orbitals per hundred atoms out of each band. The formation energy is from the elements' crystals, with no correction. The quench is many orders of magnitude faster than any real melt's, and the glass has no hydrogen or pores, so a deposited film may be denser or lighter. This composition may crystallise or unmix when it is really melted. In tests r²SCAN-D3 lowered the potential's resting cells by 20 to 75 meV/atom, so the potential's structures are approximate.", "check_against_measurements": "None of these values has been checked against measurements.", "atoms_in_the_cell": {"As": 18, "Se": 10, "Si": 10, "Te": 43}, "shows_crystalline_order": false, "formation_energy_ev_per_atom": 0.026, "r2scan_gap_ev": 0.682, "r2scan_gap_without_tail_states_ev": 1.167, "hse06_gap_ev": 1.07, "hse06_gap_without_tail_states_ev": 1.566, "relaxation": {"converged": true, "steps": 14, "energy_change_ev": -2.237, "largest_force_left_ev_per_angstrom": 0.058}, "structure_from_the_learned_potential": {"cubic_cell_side_angstrom": 13.992, "positions_angstrom": {"As": [[5.027, 10.549, 2.445], [7.799, 3.515, 10.517], [3.568, 4.745, 3.99], [7.506, 13.063, 3.257], [6.107, 0.534, 6.46], [7.294, 1.112, 10.93], [13.892, 4.377, 4.535], [4.343, 8.149, 9.948], [6.952, 11.181, 8.157], [1.507, 4.581, 2.651], [11.359, 8.415, 7.497], [2.766, 11.537, 2.848], [1.059, 2.718, 6.063], [9.606, 0.555, 0.031], [8.489, 7.86, 5.564], [1.945, 2.998, 10.271], [9.633, 0.207, 2.485], [5.991, 12.637, 1.313]], "Se": [[1.584, 12.104, 8.711], [7.264, 3.255, 8.146], [1.243, 6.95, 2.29], [9.58, 0.601, 10.595], [5.554, 4.318, 11.059], [13.236, 11.714, 11.245], [10.349, 9.244, 11.173], [8.853, 4.152, 1.546], [11.903, 11.825, 0.213], [8.427, 10.009, 4.424]], "Si": [[13.562, 11.033, 9.064], [0.709, 13.289, 10.461], [9.766, 12.224, 13.461], [5.304, 10.683, 6.541], [6.151, 9.779, 4.487], [5.146, 3.595, 8.932], [9.734, 5.444, 13.86], [12.532, 0.329, 7.402], [3.326, 10.012, 13.286], [9.467, 8.627, 13.13]], "Te": [[1.388, 10.72, 0.737], [12.274, 2.963, 2.991], [2.184, 0.046, 12.368], [7.874, 6.71, 12.722], [13.483, 1.357, 9.589], [2.811, 5.167, 12.703], [4.483, 11.863, 11.952], [8.288, 13.062, 6.832], [11.157, 7.402, 0.586], [3.635, 2.969, 0.278], [6.743, 1.434, 4.038], [12.933, 5.223, 11.138], [7.824, 8.653, 8.032], [6.14, 9.761, 10.966], [0.42, 1.071, 1.953], [0.142, 0.331, 5.46], [1.597, 5.192, 8.835], [0.019, 9.784, 4.717], [7.109, 1.218, 13.586], [10.603, 1.887, 6.881], [11.68, 11.925, 7.586], [13.666, 8.518, 8.795], [11.337, 12.207, 2.703], [3.527, 9.194, 7.56], [10.145, 4.826, 3.649], [3.619, 13.831, 1.817], [10.816, 3.788, 12.269], [9.495, 11.926, 10.964], [10.22, 6.065, 8.128], [2.179, 8.074, 4.489], [4.79, 8.566, 0.753], [8.265, 10.46, 0.436], [3.65, 1.574, 8.885], [0.227, 5.783, 13.556], [13.932, 1.547, 13.293], [4.042, 5.359, 7.524], [3.283, 2.253, 4.729], [2.225, 8.684, 11.421], [5.201, 4.489, 1.944], [4.198, 12.807, 5.755], [12.089, 7.831, 5.021], [12.126, 4.101, 7.711], [6.071, 7.271, 4.624]]}}, "structure_relaxed_by_dft": {"cubic_cell_side_angstrom": 13.992, "positions_angstrom": {"As": [[5.195, 10.467, 2.175], [7.661, 3.602, 10.503], [3.508, 4.574, 3.93], [7.385, 13.248, 3.017], [6.142, 0.38, 6.357], [7.021, 1.263, 11.208], [13.937, 4.285, 4.539], [4.713, 8.102, 9.475], [6.963, 11.187, 7.824], [1.443, 4.47, 2.623], [11.482, 8.382, 7.669], [2.889, 11.395, 2.508], [1.126, 2.727, 6.148], [9.673, 0.511, 0.074], [8.388, 7.759, 5.388], [1.656, 3.47, 10.895], [9.665, 0.158, 2.531], [6.195, 13.114, 0.829]], "Se": [[1.544, 12.28, 8.768], [6.889, 3.275, 8.204], [1.327, 6.862, 2.404], [9.3, 0.919, 10.733], [5.749, 5.096, 10.903], [13.24, 11.505, 11.241], [10.504, 9.449, 11.034], [8.913, 4.451, 1.713], [11.831, 11.853, 0.198], [8.257, 9.694, 3.988]], "Si": [[13.617, 11.052, 9.029], [0.544, 13.259, 10.581], [9.728, 12.214, 13.29], [5.315, 10.597, 6.219], [5.972, 9.472, 4.247], [4.898, 4.014, 9.065], [10.04, 5.596, 0.124], [12.398, 0.387, 7.568], [3.472, 9.58, 13.132], [9.707, 8.698, 12.962]], "Te": [[1.519, 10.346, 0.546], [12.211, 2.824, 3.233], [2.129, 13.86, 12.418], [8.301, 6.634, 12.62], [13.133, 1.277, 9.861], [2.9, 5.189, 12.737], [4.609, 11.484, 11.935], [8.32, 12.886, 6.32], [11.374, 7.692, 0.697], [3.55, 2.86, 0.224], [6.759, 1.543, 4.083], [12.713, 5.677, 11.34], [8.089, 8.807, 7.837], [6.329, 9.61, 10.909], [0.158, 0.586, 2.264], [0.134, 0.355, 5.709], [1.152, 5.212, 9.044], [0.061, 9.671, 4.771], [7.192, 1.504, 13.963], [10.294, 1.746, 7.023], [11.733, 11.894, 7.483], [13.891, 8.567, 8.729], [10.979, 11.854, 2.595], [3.47, 9.461, 7.51], [10.095, 4.678, 4.07], [3.775, 13.799, 1.732], [11.309, 3.817, 12.821], [9.623, 12.226, 10.781], [10.521, 6.075, 8.598], [2.227, 7.928, 4.663], [4.927, 8.301, 0.779], [8.182, 10.393, 0.088], [3.576, 2.046, 9.877], [0.388, 6.422, 13.468], [0.111, 1.426, 13.603], [3.525, 5.436, 7.535], [3.321, 2.119, 4.848], [2.646, 8.137, 11.158], [5.156, 4.31, 1.908], [4.21, 12.722, 5.525], [11.993, 7.887, 5.083], [11.667, 4.202, 6.814], [5.892, 6.989, 4.67]]}}, "run_times": ["a learned potential's quench at 0.5 K/ps in LAMMPS, 4 melts to a run, 4 runs (400 to 401 atoms): 6,552 to 7,493 s each on 4 vCPUs (AMD EPYC).", "a learned potential's quench of 6 small cells in LAMMPS (82 atoms): 287 s on 4 vCPUs (AMD EPYC).", "r²SCAN-D3 relaxation, 6 runs (81 to 83 atoms): 118 to 600 s each on 16 vCPUs (AMD EPYC).", "r²SCAN-D3 single point, 6 runs (81 to 83 atoms): 11 to 21 s each on 16 vCPUs (AMD EPYC).", "HSE06 single point, 6 runs (81 to 83 atoms): 30 to 81 s each on 16 vCPUs (AMD EPYC)."]}